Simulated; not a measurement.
{"formula": "La5BiTe5", "space_group": "C2/m", "property": "Bader charges", "method": {"name": "r²SCAN+rVV10, with Bader's analysis of the density", "program": "our DFT code", "known_error": "In our tests on over 100 crystals, our DFT code's and VASP's mean charges of an element differed by 0.01 e in the median, and by about 0.3 e at most, in perchlorates, where our DFT code's match a calculation with all the electrons."}, "notes": ["Sites are numbered by element in the order of the structure's list, and are given only where an element's atoms differ by 0.05 e or more.", "A Bader charge is not an oxidation state: in a salt it's usually smaller, and in an alloy it also counts how the atoms share the space.", "Our own script averages the atoms' charges, and gives any maximum of the density on a bond between two like atoms of a non-metal or metalloid to those atoms.", "Electrons between the atoms, as in an electride, count as an atom's unless the density has a maximum there.", "The values leave out spin–orbit coupling."], "values": {"mean_charges_e": {"La": 1.61, "Bi": -1.62, "Te": -1.28}, "charges_of_unlike_sites_e": {"La1": 1.57, "La2": 1.61, "La3": 1.62, "Te1": -1.22, "Te2": -1.3, "Te3": -1.3}, "mean_basin_volumes_Å3": {"La": 24.5, "Bi": 45.7, "Te": 47.5}}, "structure": {"cell": {"a": 14.46, "b": 6.484, "c": 9.15, "beta": 108.3}, "sites": [["La", "2a", 0, 0, 0], ["La", "4i", 0.3349, 0, 0.6637], ["La", "4i", 0.3358, 0, 0.1725], ["Bi", "2b", 0, 0.5, 0], ["Te", "2d", 0, 0.5, 0.5], ["Te", "4i", 0.1639, 0, 0.3359], ["Te", "4i", 0.1675, 0, 0.8325]], "relaxed_in": "r²SCAN+rVV10", "starting_structure": "a guess, made by putting other elements into a known structure and scaling its cell"}, "ground_state": {"method": "r²SCAN+rVV10", "program": "our DFT code", "energy_above_hull_meV_per_atom": 30, "magnetic_order": "none"}, "run_times": {"this_property": ["Our DFT code, r²SCAN+rVV10 single point with Bader charges (11 atoms, 240 k-points): 28 s on 16 vCPUs (AMD EPYC)."]}}